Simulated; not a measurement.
{"formula": "Y3AuO6", "space_group": "P-1", "property": "phonon spectrum", "method": {"name": "harmonic phonons by finite displacements in r²SCAN", "program": "The DFT code for the forces and phonopy 4.13 for the interpolation, with our own scripts for the force constants and sums", "known_error": "In our tests of r²SCAN on insulators without moments, the highest optical frequency at Γ, without any longitudinal shift, was typically 1.3% from the measured one (91 crystals) and the entropy at 298 K 1.2% (62), with nine in ten within about 6 and 4%, but one soft polar mode was 30% too low."}, "notes": ["The force constants are from frozen waves at 8 distinct wavevectors, on a superlattice that is at least 7 Å across.", "The LO–TO splitting is from Born charges and ε∞ found by perturbation theory with r²SCAN.", "The optical frequencies at Γ are without the shift of the longitudinal modes.", "On a superlattice under 10 Å across the displacements may be off by 5% or more, since it has few of the long waves on which they rest.", "The sums over the modes are given whether or not the crystal survives to each temperature, and leave out anharmonicity and thermal expansion.", "An instability between the calculated wavevectors could be missed, as could a weak one to a uniform strain.", "The Debye temperature is that of a Debye spectrum with the same mean frequency, and can lie far from the usual one, which rests on the sound waves.", "The dispersion's lines are in the reciprocal axes of the conventional cell, and run from Γ up to the wave that doubles the primitive cell. A point with * is interpolated, which is least sure for the lowest branches, and can make a real mode imaginary. At ζ = 0 the longitudinal modes have their shift for that direction. On a superlattice under 10 Å across, a low mode with * can be off by half or more, as one was in our test of HfVGe.", "Wavevectors q are in the reciprocal axes of the conventional cell.", "The values leave out spin–orbit coupling.", "The remaining notes are on the crystal's structure and ground state.", "In our tests on compounds of Rh, Ir, Pd, Pt or Au with oxygen or a halogen, the gap in r²SCAN was typically 30 to 50% narrower than HSE06's, which may itself be too wide."], "structure": {"cell": {"a": 3.579, "b": 5.53, "c": 7.017, "alpha": 90.02, "beta": 102.73, "gamma": 91.22}, "sites": [["Y", "1a", 0, 0, 0], ["Y", "2i", 0.3888, 0.4694, 0.7357], ["Au", "1b", 0, 0, 0.5], ["O", "2i", 0.1274, 0.7985, 0.2879], ["O", "2i", 0.1641, 0.3135, 0.3931], ["O", "2i", 0.478, 0.7439, 0.9716]], "relaxed_in": "r²SCAN", "starting_structure": "a guess, made by putting other elements into another crystal's structure, and relaxing or resizing it with learned potentials"}, "values": {"has_imaginary_modes": false, "highest_frequency_cm-1": 686, "optical_frequencies_at_gamma_cm-1": [100, 114, 143, 147, 161, 173, 183, 226, 258, 280, 297, 302, 318, 331, 356, 366, 370, 384, 397, 435, 445, 464, 565, 575, 611, 631, 647], "highest_longitudinal_frequency_at_gamma_cm-1": 686, "frequencies_at_zone_boundary_cm-1": {"q = (1/2, 0, 1/2)": [61, 103, 113, 123, 152, 155, 168, 172, 182, 232, 244, 272, 278, 303, 310, 313, 342, 355, 358, 386, 412, 432, 435, 473, 517, 540, 586, 590, 624, 638], "q = (1/2, 0, 0)": [62, 110, 117, 129, 132, 158, 161, 181, 187, 229, 237, 264, 273, 288, 300, 321, 340, 355, 357, 394, 424, 428, 449, 495, 512, 540, 579, 596, 601, 643], "q = (0, 1/2, 1/2)": [68, 95, 99, 118, 121, 132, 137, 146, 182, 194, 195, 230, 273, 290, 325, 335, 361, 373, 378, 385, 400, 413, 426, 450, 517, 528, 607, 630, 640, 663], "q = (0, 0, 1/2)": [69, 70, 76, 82, 115, 121, 151, 153, 169, 200, 232, 256, 292, 298, 314, 317, 335, 338, 376, 377, 386, 409, 430, 452, 554, 570, 596, 610, 646, 667], "q = (1/2, 1/2, 1/2)": [70, 99, 123, 133, 134, 144, 167, 177, 200, 236, 241, 248, 261, 304, 322, 322, 348, 388, 397, 397, 411, 412, 440, 469, 512, 513, 576, 609, 613, 626], "q = (0, 1/2, 0)": [75, 86, 95, 102, 110, 118, 143, 151, 172, 204, 217, 233, 248, 289, 310, 340, 355, 374, 378, 390, 396, 408, 426, 469, 500, 575, 577, 634, 642, 669], "q = (1/2, 1/2, 0)": [77, 95, 119, 126, 129, 154, 160, 188, 203, 222, 239, 256, 260, 298, 306, 316, 375, 380, 391, 405, 407, 421, 444, 489, 507, 516, 567, 600, 608, 630]}, "dispersion_cm-1": {"(ζ, 0, 0)": {"ζ = 0": [0, 0, 0, 100, 121, 143, 147, 161, 173, 184, 226, 260, 280, 297, 302, 321, 356, 366, 366, 383, 397, 434, 445, 457, 525, 566, 575, 611, 647, 651], "ζ = 1/4*": [64, 67, 93, 99, 146, 157, 167, 175, 179, 209, 237, 244, 278, 293, 297, 318, 330, 353, 364, 387, 416, 435, 447, 484, 515, 561, 571, 600, 625, 650], "ζ = 1/2": [62, 110, 117, 129, 132, 158, 161, 181, 187, 229, 237, 264, 273, 288, 300, 321, 340, 355, 357, 394, 424, 428, 449, 495, 512, 540, 579, 596, 601, 643]}, "(0, ζ, 0)": {"ζ = 0": [0, 0, 0, 110, 115, 143, 147, 161, 173, 183, 226, 261, 280, 302, 302, 329, 354, 356, 366, 370, 397, 397, 445, 460, 503, 575, 611, 624, 647, 673], "ζ = 1/4*": [43, 49, 94, 105, 115, 130, 144, 151, 162, 204, 223, 249, 259, 291, 318, 331, 352, 366, 374, 379, 394, 404, 436, 464, 498, 571, 595, 634, 647, 669], "ζ = 1/2": [75, 86, 95, 102, 110, 118, 143, 151, 172, 204, 217, 233, 248, 289, 310, 340, 355, 374, 378, 390, 396, 408, 426, 469, 500, 575, 577, 634, 642, 669]}, "(0, 0, ζ)": {"ζ = 0": [0, 0, 0, 108, 115, 143, 152, 169, 173, 188, 226, 261, 280, 302, 310, 331, 342, 356, 366, 382, 390, 397, 438, 445, 554, 575, 588, 611, 647, 665], "ζ = 1/4*": [36, 40, 66, 101, 104, 143, 147, 151, 176, 208, 216, 262, 282, 305, 312, 323, 335, 353, 369, 378, 389, 405, 433, 449, 554, 572, 592, 611, 647, 666], "ζ = 1/2": [69, 70, 76, 82, 115, 121, 151, 153, 169, 200, 232, 256, 292, 298, 314, 317, 335, 338, 376, 377, 386, 409, 430, 452, 554, 570, 596, 610, 646, 667]}}, "density_of_states": {"bin_width_cm-1": 40, "percent_of_modes": [0, 4, 8, 10, 7, 7, 6, 7, 8, 9, 9, 3, 4, 3, 5, 6, 3, 0]}, "mean_frequency_cm-1": 326, "mean_frequency_by_element_cm-1": {"Y": 189, "Au": 156, "O": 423}, "debye_temperature_of_the_mean_frequency_K": 626, "widest_gap_cm-1": 0, "zero_point_energy_meV_per_atom": 60.7, "vibrational_free_energy_meV_per_atom": {"50 K": 60, "100 K": 59, "200 K": 49, "298 K": 31, "600 K": -60, "1000 K": -237}, "vibrational_entropy_J_per_K_mol_atoms": {"50 K": 1.4, "100 K": 5.2, "200 K": 13.6, "298 K": 20.8, "600 K": 36.2, "1000 K": 48.4}, "isochoric_heat_capacity_J_per_K_mol_atoms": {"50 K": 3.1, "100 K": 8.4, "200 K": 16.0, "298 K": 19.8, "600 K": 23.4, "1000 K": 24.4}, "isochoric_specific_heat_at_298_K_J_per_g_K": 0.355, "mean_on_site_force_constant_N_per_m": {"Y": 226, "Au": 464, "O": 187}, "rms_displacement_along_one_axis_at_298_K_Å": {"Y": 0.07, "Au": 0.06, "O": 0.079}, "rms_displacement_along_one_axis_at_0_K_Å": {"Y": 0.036, "Au": 0.027, "O": 0.055}, "rms_displacement_by_axis_at_298_K_Å": {"Y": {"a": 0.061, "b": 0.071, "c": 0.077}, "Au": {"a": 0.064, "b": 0.055, "c": 0.058}, "O": {"a": 0.079, "b": 0.075, "c": 0.081}}}, "ground_state": {"method": "r²SCAN", "program": "dft", "energy_above_hull_meV_per_atom": 0, "magnetic_order": "none"}, "notes_on_the_results": {"notes": ["The zone's boundary is listed only where a wave doubles the cell. The softest mode there has 84% of its kinetic energy on Y and 16% on O. Y moves furthest.", "The spectrum has no gap wider than 6 cm⁻¹."]}, "run_times": {"this_property": ["r²SCAN single point, 37 runs (10 atoms, 192 k-points): 19 to 25 s each on 4 vCPUs (AMD EPYC), summing to 14 min.", "r²SCAN single point, 114 runs (20 atoms, 96 k-points): 12 to 22 s each on 16 vCPUs, summing to 29 min.", "r²SCAN DFPT permittivity and Born charges with their ground state (10 atoms, 108 k-points, further k-points of its own for the field's response): 14 s on 16 vCPUs (AMD EPYC).", "phonopy, phonon spectrum and thermal properties from given force constants (10 atoms): 4 s on 4 vCPUs (AMD EPYC).", "phonopy, phonon density of states from given force constants (10 atoms): 2 s on 4 vCPUs (AMD EPYC).", "phonopy, phonon dispersion from given force constants (10 atoms): 1 s on 4 vCPUs (AMD EPYC).", "Together these used 8.9 vCPU-hours."]}}